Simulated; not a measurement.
{"formula": "Na2ReH9", "space_group": "Pnma", "property": "effective masses", "method": {"name": "r²SCAN without spin–orbit coupling or phonons, as the bare bands' conductivity masses, averaged over each edge's carriers at 300 K", "program": "The DFT code and BoltzTraP2 26.3.1", "known_error": "We have no test on bands as narrow as its holes', whose masses depend strongly on the functional, and whose real carriers often hop as small polarons, while in our tests the electrons' masses of 12 semiconductors were 8% off HSE06's."}, "notes": ["A carrier's mass is the harmonic mean over directions.", "The distance to the next band is the least at one k-point, among the states within 0.1 eV of the edge.", "Spin–orbit coupling on its heavy atoms can change the masses markedly.", "Coordinates of k are in the reciprocal axes of the conventional cell.", "The remaining notes are on the crystal's structure and ground state.", "The gap in r²SCAN is typically 20 to 30% too narrow, by our tests.", "With spin–orbit coupling a gap in r²SCAN is usually too narrow, so it needn't be nearer the real one than the gap without."], "values": {"electron_mass_mₑ": 1.4, "electron_masses_by_direction_mₑ": {"along b": 1.1, "along a": 1.1, "along c": 3.0}, "electron_density_of_states_mass_mₑ": 2.5, "effective_density_of_conduction_states_at_300_K_per_cm3": 1e+20, "conduction_bottom_at": "near k = (0.01, 0.36, 0.02)", "distance_to_the_next_conduction_band_eV": 0.01, "hole_mass_mₑ": 6.2, "hole_masses_by_direction_mₑ": {"along b": 4.3, "along a": 5.3, "along c": 15}, "hole_density_of_states_mass_mₑ": 8.1, "effective_density_of_valence_states_at_300_K_per_cm3": 5.8e+20, "valence_top_at": "near k = (0.01, 0.36, 0.02)", "distance_to_the_next_valence_band_eV": 0.0}, "structure": {"cell": {"a": 8.674, "b": 5.123, "c": 9.882}, "sites": [["Na", "4c", 0.0416, 0.25, 0.161], ["Na", "4c", 0.126, 0.25, 0.5731], ["Re", "4c", 0.2506, 0.25, 0.8823], ["H", "4c", 0.0593, 0.25, 0.8791], ["H", "4c", 0.3434, 0.25, 0.0312], ["H", "4c", 0.344, 0.25, 0.7357], ["H", "8d", 0.1103, 0.5157, 0.3785], ["H", "8d", 0.1763, 0.0139, 0.9835], ["H", "8d", 0.1834, 0.0141, 0.7782]], "relaxed_in": "r²SCAN", "starting_structure": "a guess, made by putting other elements into another crystal's structure, and relaxing or resizing it with learned potentials"}, "ground_state": {"method": "r²SCAN", "program": "dft", "energy_above_hull_meV_per_atom": 0, "magnetic_order": "none"}, "run_times": {"this_property": ["r²SCAN single point with band energies, 6 runs (48 atoms, 24 k-points): from 14 s (bands at 35 k-points) to 30 s (bands at 186 k-points) on 16 vCPUs, summing to 2.3 min.", "r²SCAN single point with band energies (48 atoms, 24 k-points, bands at 2 k-points): 11 s on 4 vCPUs (Intel Xeon).", "BoltzTraP2, band interpolation and Boltzmann transport (48 atoms, 12 bands, 543 irreducible k-points): 17 s on 4 vCPUs (AMD EPYC).", "Together these used 39 vCPU-minutes."]}}